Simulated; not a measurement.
{"series": "Competing phases: perovskite ATiO₃ with 2 Y for A and 2 Al for Ti in 8 formula units, with its cations in a quasi-random order, stress-free", "what_changes": "A", "about": "These values are gathered from the members' own records, and the series may have further members that aren't given here. A pair of members is compared in the methods that have both. The methods disagree on it if two put it in opposite orders, each by more than any stated margin, and it's otherwise too close to tell if one is within that margin. Signs are counted likewise. A percentage is null where the mean size is within the margin. Agreement between methods doesn't show that they're right.", "quantities": [{"quantity": "its energy over the compounds into which it could split, in meV per formula unit", "methods_and_checks": ["DFT in VASP at 0 K, in small ordered cells, from structures that the learned potential PET-MAD proposed. Each functional has its own relaxations, but for HSE06, which is on the r²SCAN+rVV10 structures. For such cells it has no check against measurements. A doped cell is one arrangement in one shape of cell, either of which can decide the sign of a change."], "members": [{"member": "Ba", "note": "As the cell repeats, its added Y and Al atoms form endless rows of sites under 4 Å apart.", "r²SCAN+rVV10": 336.6, "PBEsol": 304.6, "LDA": 310.2, "HSE06": 330.0}, {"member": "Ca", "note": "As the cell repeats, its added Y and Al atoms form endless rows of sites under 4 Å apart. ", "r²SCAN+rVV10": 45.0, "PBEsol": 37.5, "LDA": 36.4, "HSE06": 44.0}, {"member": "Sr", "note": "As the cell repeats, its added Y and Al atoms form endless rows of sites under 4 Å apart.", "r²SCAN+rVV10": 164.6, "PBEsol": 147.3, "LDA": 142.1, "HSE06": 171.7}], "agreement": {"margin": 1.5, "all methods": {"on_each_member's_sign": {"agree": 3, "disagree": 0}, "on_each_pair's_order": {"agree": 3, "disagree": 0}}, "PBEsol against r²SCAN+rVV10": {"on_each_member's_sign": {"agree": 3, "disagree": 0}, "on_each_pair's_order": {"agree": 3, "disagree": 0}, "mean_difference": -18.9, "mean_absolute_difference_as_percent_of_the_mean_size": 10.4, "mean_absolute_difference_in_changes_between_members_as_percent_of_their_mean_size": 8.4}, "LDA against r²SCAN+rVV10": {"on_each_member's_sign": {"agree": 3, "disagree": 0}, "on_each_pair's_order": {"agree": 3, "disagree": 0}, "mean_difference": -19.2, "mean_absolute_difference_as_percent_of_the_mean_size": 10.5, "mean_absolute_difference_in_changes_between_members_as_percent_of_their_mean_size": 6.1}, "HSE06 against r²SCAN+rVV10": {"on_each_member's_sign": {"agree": 3, "disagree": 0}, "on_each_pair's_order": {"agree": 3, "disagree": 0}, "mean_difference": -0.167, "mean_absolute_difference_as_percent_of_the_mean_size": 2.7, "mean_absolute_difference_in_changes_between_members_as_percent_of_their_mean_size": 4.7}}}]}